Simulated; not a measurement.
{"formula": "Sr(AsF6)(BF4)", "space_group": "Pnma", "property": "effective masses", "method": {"name": "r²SCAN without spin–orbit coupling or phonons, as the bare bands' conductivity masses, averaged over each edge's carriers at 300 K", "program": "The DFT code and BoltzTraP2 26.3.1", "known_error": "We have no test on bands as narrow as its holes', whose masses depend strongly on the functional, and whose real carriers often hop as small polarons, while in our tests the electrons' masses of 12 semiconductors were 8% off HSE06's."}, "notes": ["A carrier's mass is the harmonic mean over directions.", "The distance to the next band is the least at one k-point, among the states within 0.1 eV of the edge.", "A density-of-states mass gives the effective density of states at 300 K, and can lie under the conductivity mass where a band isn't parabolic.", "Values are capped at 50 mₑ. A heavier mass is only rough, and the interpolation's noise can make it far too light.", "The remaining notes are on the crystal's structure and ground state.", "The gap of a halide in r²SCAN is typically 25 to 35% too narrow, by our tests."], "structure": {"cell": {"a": 10.193, "b": 6.051, "c": 11.498}, "sites": [["Sr", "4c", 0.2354, 0.25, 0.1131], ["B", "4c", 0.3616, 0.25, 0.4288], ["As", "4c", 0.4819, 0.25, 0.8043], ["F", "4c", -0.0016, 0.25, 0.0688], ["F", "4c", 0.0781, 0.25, 0.8174], ["F", "4c", 0.3198, 0.25, 0.3129], ["F", "4c", 0.386, 0.25, 0.9293], ["F", "8d", 0.0799, 0.0454, 0.6326], ["F", "8d", 0.1193, 0.5463, 0.245], ["F", "8d", 0.1868, 0.5627, 0.9854]], "relaxed_in": "r²SCAN", "starting_structure": "a guess, made by putting other elements into another crystal's structure, and relaxing or resizing it with learned potentials"}, "values": {"electron_mass_mₑ": 1.3, "electron_masses_by_direction_mₑ": {"along b": 1.2, "along c": 1.3, "along a": 1.4}, "electron_density_of_states_mass_mₑ": 1.2, "effective_density_of_conduction_states_at_300_K_per_cm3": 3.4e+19, "conduction_bottom_at": "Γ", "distance_to_the_next_conduction_band_eV": 0.22, "hole_mass_mₑ": 28, "hole_masses_by_direction_mₑ": {"along b": 11, "along a": "over 50", "along c": "over 50"}, "hole_density_of_states_mass_mₑ": 14, "effective_density_of_valence_states_at_300_K_per_cm3": 1.3e+21, "valence_top_at": "Γ", "distance_to_the_next_valence_band_eV": 0.0}, "ground_state": {"method": "r²SCAN", "program": "dft", "energy_above_hull_meV_per_atom": 0, "magnetic_order": "none"}, "notes_on_the_results": {"notes": ["Holes, whose edge lies at Γ: 10.6 mₑ along b, 170 along a and 170 along c, with a harmonic mean of 28.3. Their density-of-states mass, with all bands and valleys, is 14.2 mₑ. At the edge's own wavevector, the next band lies 0.03 eV lower. Among the states within 0.1 eV of the edge, that vertical distance falls to zero."]}, "run_times": {"this_property": ["r²SCAN single point with band energies, 6 runs (52 atoms, 16 k-points): from 21 s (bands at 22 k-points) to 2.3 min (bands at 320 k-points) on 16 vCPUs (AMD EPYC), summing to 7.3 min.", "BoltzTraP2, band interpolation and Boltzmann transport (52 atoms, 20 bands, 213 irreducible k-points): 8 s on 4 vCPUs (AMD EPYC).", "Together these used 2.0 vCPU-hours."]}}